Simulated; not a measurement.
{"series": "Ordered monolayers: R–COOH → RCOO* + ½ H₂; bare Al(111); 3.63 molecules per nm²", "what_changes": "the tail", "about": "These values are gathered from the members' own records, and the series may have further members that aren't given here. A pair of members is compared in the methods that have both. The methods disagree on it if two put it in opposite orders, each by more than any stated margin, and it's otherwise too close to tell if one is within that margin. Signs are counted likewise. A percentage is null where the mean size is within the margin. Agreement between methods doesn't show that they're right.", "quantities": [{"quantity": "the energy of the equation, per molecule, in eV", "methods_and_checks": ["Plane-wave PAW DFT in VASP 6.6.1, at 0 K with no vibrations. rev-vdW-DF2 relaxed the structures, and r²SCAN+rVV10, optB88-vdW and BEEF-vdW are single points on those. This slab is thin: in single points with six more planes, three layers bound 0.05 to 0.14 eV (3 to 4%) more weakly, and their changes of work function were up to 0.1 eV (8%) more negative. These calculations missed our marks against measured monolayers, as their changes of work function are off by 69 to 87%, mostly too negative, and their energies are unchecked. A second, harder search of 55 random layers found a packing over 0.1 eV lower for 3 of them, by up to 0.3 eV (16%). It moved their changes of work function, which depend strongly on the packing, by about 0.14 eV (12%) on average, and by up to 1.6 eV."], "members": [{"member": "R = ethyl", "rev-vdW-DF2": -1.89, "r²SCAN+rVV10": -1.9, "optB88-vdW": -2.07, "BEEF-vdW": -1.76}, {"member": "R = butyl", "rev-vdW-DF2": -2.08, "r²SCAN+rVV10": -2.06, "optB88-vdW": -2.35, "BEEF-vdW": -1.82}, {"member": "R = 1H,1H,2H,2H-perfluorohexyl", "rev-vdW-DF2": -2.22, "r²SCAN+rVV10": -2.36, "optB88-vdW": -2.65, "BEEF-vdW": -2.19}, {"member": "R = pentafluorophenyl", "rev-vdW-DF2": -2.28, "r²SCAN+rVV10": -2.35, "optB88-vdW": -2.59, "BEEF-vdW": -2.19}, {"member": "R = phenyl", "rev-vdW-DF2": -2.08, "r²SCAN+rVV10": -2.11, "optB88-vdW": -2.31, "BEEF-vdW": -1.95}, {"member": "R = benzyl", "rev-vdW-DF2": -2.31, "r²SCAN+rVV10": -2.33, "optB88-vdW": -2.61, "BEEF-vdW": -2.02}, {"member": "R = octyl", "rev-vdW-DF2": -2.38, "r²SCAN+rVV10": -2.35, "optB88-vdW": -2.77, "BEEF-vdW": -2.15}, {"member": "R = 1H,1H,2H,2H-perfluorodecyl", "rev-vdW-DF2": -2.4, "r²SCAN+rVV10": -2.66, "optB88-vdW": -3.06, "BEEF-vdW": -2.44}, {"member": "R = 11-hydroxyundecyl", "rev-vdW-DF2": -2.7, "r²SCAN+rVV10": -2.7, "optB88-vdW": -3.21, "BEEF-vdW": -2.48}, {"member": "R = undec-10-enyl", "rev-vdW-DF2": -2.6, "r²SCAN+rVV10": -2.59, "optB88-vdW": -3.09, "BEEF-vdW": -2.31}, {"member": "R = undecyl", "rev-vdW-DF2": -2.6, "r²SCAN+rVV10": -2.59, "optB88-vdW": -3.09, "BEEF-vdW": -2.4}, {"member": "R = 12,12,12-trifluorododecyl", "rev-vdW-DF2": -2.76, "r²SCAN+rVV10": -2.76, "optB88-vdW": -3.32, "BEEF-vdW": -2.59}, {"member": "R = biphenyl-4-yl", "rev-vdW-DF2": -2.4, "r²SCAN+rVV10": -2.45, "optB88-vdW": -2.8, "BEEF-vdW": -2.08}, {"member": "R = dodecyl", "rev-vdW-DF2": -2.72, "r²SCAN+rVV10": -2.69, "optB88-vdW": -3.25, "BEEF-vdW": -2.41}, {"member": "R = octadecyl", "rev-vdW-DF2": -3.19, "r²SCAN+rVV10": -3.17, "optB88-vdW": -3.92, "BEEF-vdW": -2.9}], "agreement": {"margin": 0.1, "all methods": {"on_each_member's_sign": {"agree": 15, "disagree": 0}, "on_each_pair's_order": {"agree": 76, "disagree": 3, "too_close_to_tell": 26}}, "r²SCAN+rVV10 against rev-vdW-DF2": {"on_each_member's_sign": {"agree": 15, "disagree": 0}, "on_each_pair's_order": {"agree": 78, "disagree": 0, "too_close_to_tell": 27}, "mean_difference": -0.0307, "mean_absolute_difference_as_percent_of_the_mean_size": 1.9, "mean_absolute_difference_in_changes_between_members_as_percent_of_their_mean_size": 20.0}, "optB88-vdW against rev-vdW-DF2": {"on_each_member's_sign": {"agree": 15, "disagree": 0}, "on_each_pair's_order": {"agree": 86, "disagree": 0, "too_close_to_tell": 19}, "mean_difference": -0.432, "mean_absolute_difference_as_percent_of_the_mean_size": 17.7, "mean_absolute_difference_in_changes_between_members_as_percent_of_their_mean_size": 48.8}, "BEEF-vdW against rev-vdW-DF2": {"on_each_member's_sign": {"agree": 15, "disagree": 0}, "on_each_pair's_order": {"agree": 77, "disagree": 3, "too_close_to_tell": 25}, "mean_difference": 0.195, "mean_absolute_difference_as_percent_of_the_mean_size": 8.2, "mean_absolute_difference_in_changes_between_members_as_percent_of_their_mean_size": 32.9}}}, {"quantity": "the change of work function, in eV", "methods_and_checks": ["Plane-wave PAW DFT in VASP 6.6.1, at 0 K with no vibrations. rev-vdW-DF2 relaxed the structures, and r²SCAN+rVV10, optB88-vdW and BEEF-vdW are single points on those. This slab is thin: in single points with six more planes, three layers bound 0.05 to 0.14 eV (3 to 4%) more weakly, and their changes of work function were up to 0.1 eV (8%) more negative. These calculations missed our marks against measured monolayers, as their changes of work function are off by 69 to 87%, mostly too negative, and their energies are unchecked. A second, harder search of 55 random layers found a packing over 0.1 eV lower for 3 of them, by up to 0.3 eV (16%). It moved their changes of work function, which depend strongly on the packing, by about 0.14 eV (12%) on average, and by up to 1.6 eV."], "members": [{"member": "R = ethyl", "rev-vdW-DF2": -1.61, "r²SCAN+rVV10": -1.77, "optB88-vdW": -1.58, "BEEF-vdW": -1.51}, {"member": "R = butyl", "rev-vdW-DF2": -1.25, "r²SCAN+rVV10": -1.37, "optB88-vdW": -1.22, "BEEF-vdW": -1.2}, {"member": "R = 1H,1H,2H,2H-perfluorohexyl", "rev-vdW-DF2": 0.29, "r²SCAN+rVV10": 0.18, "optB88-vdW": 0.34, "BEEF-vdW": 0.39}, {"member": "R = pentafluorophenyl", "rev-vdW-DF2": 0.11, "r²SCAN+rVV10": -0.1, "optB88-vdW": 0.2, "BEEF-vdW": 0.21}, {"member": "R = phenyl", "rev-vdW-DF2": -1.61, "r²SCAN+rVV10": -1.79, "optB88-vdW": -1.57, "BEEF-vdW": -1.55}, {"member": "R = benzyl", "rev-vdW-DF2": -1.29, "r²SCAN+rVV10": -1.4, "optB88-vdW": -1.26, "BEEF-vdW": -1.22}, {"member": "R = octyl", "rev-vdW-DF2": -1.49, "r²SCAN+rVV10": -1.62, "optB88-vdW": -1.46, "BEEF-vdW": -1.43}, {"member": "R = 1H,1H,2H,2H-perfluorodecyl", "rev-vdW-DF2": 0.44, "r²SCAN+rVV10": 0.32, "optB88-vdW": 0.49, "BEEF-vdW": 0.55}, {"member": "R = 11-hydroxyundecyl", "rev-vdW-DF2": -1.25, "r²SCAN+rVV10": -1.39, "optB88-vdW": -1.21, "BEEF-vdW": -1.18}, {"member": "R = undec-10-enyl", "rev-vdW-DF2": -1.29, "r²SCAN+rVV10": -1.41, "optB88-vdW": -1.26, "BEEF-vdW": -1.23}, {"member": "R = undecyl", "rev-vdW-DF2": -1.37, "r²SCAN+rVV10": -1.5, "optB88-vdW": -1.34, "BEEF-vdW": -1.29}, {"member": "R = 12,12,12-trifluorododecyl", "rev-vdW-DF2": -0.36, "r²SCAN+rVV10": -0.48, "optB88-vdW": -0.32, "BEEF-vdW": -0.28}, {"member": "R = biphenyl-4-yl", "rev-vdW-DF2": -1.25, "r²SCAN+rVV10": -1.43, "optB88-vdW": -1.19, "BEEF-vdW": -1.22}, {"member": "R = dodecyl", "rev-vdW-DF2": -1.49, "r²SCAN+rVV10": -1.62, "optB88-vdW": -1.45, "BEEF-vdW": -1.42}, {"member": "R = octadecyl", "rev-vdW-DF2": -1.68, "r²SCAN+rVV10": -1.79, "optB88-vdW": -1.64, "BEEF-vdW": -1.6}], "agreement": {"margin": 0.3, "all methods": {"on_each_member's_sign": {"agree": 12, "disagree": 0, "too_close_to_tell": 3}, "on_each_pair's_order": {"agree": 59, "disagree": 0, "too_close_to_tell": 46}}, "r²SCAN+rVV10 against rev-vdW-DF2": {"on_each_member's_sign": {"agree": 13, "disagree": 0, "too_close_to_tell": 2}, "on_each_pair's_order": {"agree": 63, "disagree": 0, "too_close_to_tell": 42}, "mean_difference": -0.138, "mean_absolute_difference_as_percent_of_the_mean_size": 12.3, "mean_absolute_difference_in_changes_between_members_as_percent_of_their_mean_size": 4.3}, "optB88-vdW against rev-vdW-DF2": {"on_each_member's_sign": {"agree": 13, "disagree": 0, "too_close_to_tell": 2}, "on_each_pair's_order": {"agree": 62, "disagree": 0, "too_close_to_tell": 43}, "mean_difference": 0.042, "mean_absolute_difference_as_percent_of_the_mean_size": 3.8, "mean_absolute_difference_in_changes_between_members_as_percent_of_their_mean_size": 2.1}, "BEEF-vdW against rev-vdW-DF2": {"on_each_member's_sign": {"agree": 12, "disagree": 0, "too_close_to_tell": 3}, "on_each_pair's_order": {"agree": 61, "disagree": 0, "too_close_to_tell": 44}, "mean_difference": 0.0747, "mean_absolute_difference_as_percent_of_the_mean_size": 6.7, "mean_absolute_difference_in_changes_between_members_as_percent_of_their_mean_size": 3.2}}}]}